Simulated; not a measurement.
{"formula": "FrCeTe2", "space_group": "R-3m", "property": "effective masses", "method": {"name": "r²SCAN+rVV10 without spin–orbit coupling or phonons, as the bare bands' conductivity masses, averaged over each edge's carriers at 300 K", "program": "The DFT code and BoltzTraP2 26.3.1"}, "notes": ["A carrier's mass is the harmonic mean over directions.", "The distance to the next band is the least at one k-point, among the states within 0.1 eV of the edge.", "The masses are averaged over magnetic domains.", "Spin–orbit coupling on its heavy atoms can change the masses markedly.", "The moments are held in their order, which a real crystal may have lost at 300 K. Another order, even of nearly the same energy, can halve or double a heavy mass.", "Values are capped at 50 mₑ. A heavier mass is only rough, and the interpolation's noise can make it far too light.", "The remaining notes are on the crystal's structure and ground state.", "Two compounds that might be among its lowest competing phases, Fr₃Ce₁₁Te₁₈ (structure by analogy, space group C2/m, with 32 atoms in its primitive cell) and FrCe₃Te₅ (structure by analogy, space group Pnma, with 36 atoms in its primitive cell), went uncalculated, so the energy above the hull may be too low.", "Nearly all the compounds of Fr from which the hull is built are copies of like elements' compounds, so a missing competing phase is likelier than usual.", "r²SCAN leaves the 4f electron of trivalent Ce at the Fermi level, which can make an insulator a metal. A partly filled 4f shell has several states in r²SCAN, and a calculation can end in one that is up to 0.1 eV per atom above the lowest.", "r²SCAN+rVV10 can choose the wrong magnetic order, or give one to a crystal that really has none."], "caution": "Some of these results are doubtful; see the notes after them.", "values": {"electron_mass_mₑ": 19, "electron_masses_by_direction_mₑ": {"in the ab plane": 13, "along c": "over 50"}, "electron_density_of_states_mass_mₑ": 21, "effective_density_of_conduction_states_at_300_K_per_cm3": 2.3e+21, "distance_to_the_next_conduction_band_of_its_spin_eV": 0.0, "hole_mass_mₑ": "over 50", "hole_masses_by_direction_mₑ": {"in the ab plane": "over 50", "along c": "over 50"}, "hole_density_of_states_mass_mₑ": 26, "effective_density_of_valence_states_at_300_K_per_cm3": 3.3e+21, "distance_to_the_next_valence_band_of_its_spin_eV": 0.82}, "structure": {"cell": {"a": 4.694, "c": 27.074}, "sites": [["Fr", "3a", 0, 0, 0], ["Ce", "3b", 0, 0, 0.5], ["Te", "6c", 0, 0, 0.2308]], "relaxed_in": "r²SCAN+rVV10", "starting_structure": "a guess, made by putting other elements into another crystal's structure, with its cell estimated from like compounds, by learned potentials and a fit to DFT's volumes"}, "ground_state": {"method": "r²SCAN+rVV10", "program": "dft", "energy_above_hull_meV_per_atom": 0, "magnetic_order": "antiferromagnetic"}, "notes_on_the_results": {"notes": ["Electrons: 13.2 mₑ in the ab plane and 360 along c, with a harmonic mean of 19.4. Their density-of-states mass, with all bands and valleys, is 20.6 mₑ. At the edge's own wavevector, the next band of its spin lies 0.02 eV higher. Among the states within 0.1 eV of the edge, that vertical distance falls to zero.", "Holes: 140 mₑ in the ab plane and 9900 along c, with a harmonic mean of 210. Their density-of-states mass, with all bands and valleys, is 26.1 mₑ. At the edge's own wavevector, the next band of its spin lies 1.40 eV lower. Among the states within 0.1 eV of the edge, that vertical distance falls to about 0.82 eV.", "HSE06 puts a band edge in another valley, so the masses may differ from these.", "The gap of these bands, 1.01 eV, is well under HSE06's, 2.22, so their edges may be other states than the real ones, or have other shapes.", "The conduction band may be cerium's 4f, which r²SCAN misplaces.", "The magnetic cell is twice as large as the crystal's primitive cell. That folds the bands, so the next band can be the same one, brought from another wavevector.", "The remaining notes are on the crystal's structure and ground state.", "Beside the open 4f shell of trivalent Ce, the gap in r²SCAN+rVV10 usually opens at the 4f levels, and one of this size was typically a third of HSE06's in our tests."], "on_the_method": {"known_error": "We have no test on magnets or on bands as narrow as its electrons' and holes', whose masses depend strongly on the functional, and whose real carriers often hop as small polarons."}}, "run_times": {"this_property": ["r²SCAN+rVV10 single point with band energies, 6 runs (8 atoms, 128 k-points, spin-polarised): from 1.7 min (bands at 77 k-points) to 3.9 min (bands at 279 k-points) on 16 vCPUs, summing to 17 min.", "BoltzTraP2, band interpolation and Boltzmann transport (8 atoms, 12 bands, 639 irreducible k-points): 24 s on 4 vCPUs (AMD EPYC).", "Together these used 4.6 vCPU-hours."]}}